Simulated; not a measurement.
{"formula": "Ra2AlCmO5", "space_group": "P2_1/m", "property": "Bader charges", "method": {"name": "r²SCAN, with Bader's analysis of the density", "program": "our DFT code", "known_error": "In our tests on over 100 crystals, our DFT code's and VASP's mean charges of an element differed by 0.01 e in the median, and by about 0.3 e at most, in perchlorates, where our DFT code's match a calculation with all the electrons."}, "notes": ["Sites are numbered by element in the order of the structure's list, and are given only where an element's atoms differ by 0.05 e or more.", "A Bader charge is not an oxidation state: in a salt it's usually smaller, and in an alloy it also counts how the atoms share the space.", "Our own script averages the atoms' charges, and gives any maximum of the density on a bond between two like atoms of a non-metal or metalloid to those atoms.", "The values leave out spin–orbit coupling.", "The remaining notes are on the crystal's structure and ground state.", "Nearly all the compounds of Cm and Ra from which the hull is built are copies of like elements' compounds, so a missing competing phase is likelier than usual.", "The gap in r²SCAN is typically 20 to 30% too narrow, by our tests.", "With spin–orbit coupling a gap in r²SCAN is usually too narrow, so it needn't be nearer the real one than the gap without.", "r²SCAN can choose the wrong magnetic order, or give one to a crystal that really has none."], "values": {"mean_charges_e": {"Ra": 1.59, "Al": 2.53, "Cm": 2.05, "O": -1.55}, "charges_of_unlike_sites_e": {"O1": -1.4, "O2": -1.59, "O3": -1.6, "O4": -1.58}, "mean_basin_volumes_Å3": {"Ra": 27.4, "Al": 3.6, "Cm": 16.9, "O": 16.2}}, "structure": {"cell": {"a": 7.445, "b": 6.223, "c": 7.625, "beta": 117.72}, "sites": [["Ra", "2e", 0.1652, 0.25, 0.3655], ["Ra", "2e", 0.6257, 0.25, 0.8836], ["Al", "2e", 0.6669, 0.25, 0.3375], ["Cm", "2e", 0.1065, 0.25, 0.8527], ["O", "2a", 0, 0, 0], ["O", "2e", 0.4027, 0.25, 0.1733], ["O", "2e", 0.7457, 0.25, 0.5946], ["O", "4f", 0.2349, 0.5185, 0.7254]], "relaxed_in": "r²SCAN", "starting_structure": "a guess, made by putting other elements into another crystal's structure, with its cell estimated from like compounds, by learned potentials and a fit to DFT's volumes"}, "ground_state": {"method": "r²SCAN", "program": "our DFT code", "energy_above_hull_meV_per_atom": 0, "magnetic_order": "antiferromagnetic"}, "notes_on_the_results": {"notes": ["The remaining notes are on the crystal's structure and ground state.", "The crystal's relaxation began in space group P2_1 with 18 atoms in the primitive cell, and ended within 0.03 Å of the higher symmetry of space group P2_1/m."]}, "run_times": {"this_property": ["Our DFT code, r²SCAN single point with Bader charges (18 atoms, 120 k-points, spin-polarised): 30 s on 16 vCPUs (AMD EPYC)."]}}